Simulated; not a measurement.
{"material": "Fm-3m Na₂Se(111) on P6₃mc CdS(0001)A", "family": "junctions of semiconductors and insulators", "design": {"substrate": "CdS", "film": "Na2Se", "fit": 1}, "method": "One abrupt interface between two stoichiometric slabs in vacuum, at 0 K, with the film strained to the substrate. Indices are on the axes of each space group's standard setting. Each crystal was relaxed beforehand in r²SCAN+rVV10 in VASP. The learned potential PET-MAD ranked its faces and endings, and with D3 chose the arrangement, and but for magnetic metals and some other magnets set the film's thinning and inner displacements and each slab's far face, which DFT holds as they are. r²SCAN+rVV10 in our DFT code (PAW, 480 eV, dipole correction) relaxed up to 6 Å on each side of the interface, and the same atoms of each slab alone, for up to three pairs of endings. The values are those of the pair with the highest work of separation less the cost of its two cuts, which is the potential's less what the bare slabs gain in DFT. Band edges are those of the unstrained bulk crystals in HSE06, plus any spin–orbit shift from r²SCAN in VASP, lined up by the atoms' potentials in each slab's middle, and followed to the interface along any field there.", "check_against_measurements": {"summary": "The valence offsets were compared with published measurements on 103 pairs, whatever face was measured, and the conduction offsets on 40, many of them derived from measured gaps. They were 0.91 and 0.93 eV off (root mean square). Half of the valence offsets were within 0.38 eV, but 19 missed by over 1 eV, and the worst by 3.9 eV. Sorted afterwards, those with a face that is said to be made neutral by a partly filled plane, or with a warning of a field, did no better than predicting no change, and those with a gap of over 6 eV were about 1.2 eV off. The work and the dipole are unchecked. About a fifth of the library was added after this comparison: most of its magnets, ordered alloys and semimetals, every crystal of over 24 atoms, and those with Pr, Nd or a noble gas.", "properties": {"valence offset": {"bar": "missed, with a mean error in a change of 0.92 eV, against a bar of 0.35 and 1.76 for predicting no change", "least_change_taken_as_resolved": "0.95 eV"}, "conduction offset": {"bar": "missed, with a mean error in a change of 0.70 eV, against a bar of 0.35 and 1.42 for predicting no change", "least_change_taken_as_resolved": "0.95 eV"}}}, "known_limit": "Our DFT code often warns that a k-mesh, which is shifted off Γ, lacks the crystal's symmetry. For 107 bulk crystals with that warning, the HSE06 gaps were within 0.1 eV of VASP's. Its effect on the slabs is untested.", "warnings": ["Nothing tests how far the two crystals would react in time, or whether this interface could be grown. Other faces, endings or oxygen contents can give very different values."], "caution": "Some of these results are doubtful; see the notes after them.", "substrate": {"formula": "CdS", "space_group": "P6_3mc", "lattice_lengths_A": [4.149, 4.149, 6.761], "face": "(0001)A", "cells_in_the_ending": 4, "outer_planes_before_relaxing": "Cd₃, S₄ at 0.8 Å", "on_the_relaxed_bare_face": "each element's outermost atom lies at a depth of 0.0 Å for Cd and 0.1 Å for S", "hse06_gap_eV": 2.19, "r2scan_rvv10_gap_without_spin_orbit_coupling_eV": 1.59, "spin_orbit_coupling_included": true, "bare_ionisation_energy_eV": 6.08, "bare_electron_affinity_eV": 3.89}, "film": {"formula": "Na2Se", "space_group": "Fm-3m", "lattice_lengths_A": [6.736, 6.736, 6.736], "face": "(111)", "cells_in_the_ending": 1, "outer_planes_before_relaxing": "Na, Se at 1.0 Å, Na at 1.9 Å", "on_the_relaxed_bare_face": "each element's outermost atom lies at a depth of 0.0 Å for Na and 0.9 Å for Se", "note": "The lattice lengths are the unstrained crystal's, and the bare levels the strained film's.", "hse06_gap_eV": 2.95, "r2scan_rvv10_gap_without_spin_orbit_coupling_eV": 2.66, "spin_orbit_coupling_included": true, "bare_ionisation_energy_eV": 4.51, "bare_electron_affinity_eV": 1.56}, "fit": "3 cells of Na₂Se(111) on 4 of CdS(0001)A, with [11-2] along [11-20], in 59.6 Å² and 101 atoms; the film is strained by +0.6% and +0.6% in the plane and −0.3% along its normal", "values": {"valence_offset_eV": -0.38, "conduction_offset_eV": 0.38, "work_of_separation_J_per_m2": 0.71, "shortest_distance_across_A": 2.77, "interface_dipole_eV": -1.95, "alignment": "straddling (type I), with the lower conduction edge in CdS and the higher valence edge in CdS"}, "standard_errors": {}, "definitions": {"valence_offset_eV": "The film's valence edge less the substrate's.", "conduction_offset_eV": "The film's conduction edge less the substrate's.", "work_of_separation_J_per_m2": "The energy to part the interface into two relaxed slabs, with the film still strained.", "shortest_distance_across_A": "The shortest distance between an atom of the substrate and one of the film.", "interface_dipole_eV": "How far joining raises the film's levels against the substrate's, from where a common vacuum level puts them."}, "search": ["the learned potential PET-MAD, with D3's dispersion, relaxed 32 placings of 2 pairs of endings, and has a work of separation of 0.80 J/m² for this one", "CdS(0001)A is made neutral by a partly filled outer plane, and ends, before relaxing and in 4 cells of its face, in Cd₃, S₄ at 0.8 Å", "Na₂Se ends, before relaxing and in one cell of its face, in Na, Se at 1.0 Å, Na at 1.9 Å"], "other_endings": ["in the same DFT with CdS ending in S, Cd₄ at 2.5 Å, which ranks 0.42 J/m² behind: valence offset +0.00 eV, conduction offset +0.76 eV, dipole −2.15 eV and work of separation 0.32 J/m², with a bare ionisation energy of 6.66 eV for CdS and Na–S nearest across (its joined cell's furthest atom, of S, moved 2.72 Å; less sure, for a field in a slab, a rearranged joined cell and a rearranged bare slab)"], "bonding": "shortest distance across 2.77 Å (Na–S, the film's atom first); contacts within 1.17 times their covalent radii and 0.7 Å of both atoms' shortest: Na–S 6.7 per nm² at 2.77–2.80 Å, Se–Cd 5.0 per nm² at 2.84 Å, Na–Cd 10.1 per nm² at 3.09–3.27 Å", "structure": {"cell_A": [[8.298, 0.0, 0.0], [-4.149, 7.187, 0.0], [0.0, 0.0, 56.0]], "symbols": "Cd S S S S Cd Cd Cd Cd S S S S Cd Cd Cd Cd S S S S Cd Cd Cd Cd S S S S Cd Cd Cd Cd S S S S Cd Cd Cd Cd S S S S Cd Cd Cd Cd S S S S Cd Cd Cd Na Se Na Na Se Na Na Se Na Na Se Na Na Se Na Na Se Na Na Se Na Na Se Na Na Se Na Na Se Na Na Se Na Na Se Na Na Se Na Na Se Na Na Se Na", "substrate_atoms": 56, "positions_from_the_learned_potential_A": [[-0.05, 2.4, 7.45], [6.33, 1.28, 8.74], [4.14, 4.8, 8.4], [1.92, 1.29, 8.75], [-0.01, 4.65, 8.74], [2.18, 5.93, 9.41], [4.12, 2.54, 9.41], [-2.21, 5.95, 9.42], [-0.03, 2.42, 10.15], [2.07, 5.99, 12.02], [4.15, 2.39, 12.02], [-2.07, 5.99, 12.03], [0.0, 2.39, 12.52], [6.22, 1.2, 12.94], [4.15, 4.79, 12.94], [2.07, 1.2, 12.94], [-0.0, 4.79, 12.94], [6.22, 1.2, 15.49], [4.15, 4.79, 15.49], [2.07, 1.2, 15.49], [-0.0, 4.79, 15.49], [2.07, 5.99, 16.33], [4.15, 2.4, 16.33], [-2.07, 5.99, 16.33], [-0.0, 2.4, 16.33], [2.07, 5.99, 18.87], [4.15, 2.4, 18.87], [-2.07, 5.99, 18.87], [-0.0, 2.4, 18.87], [6.22, 1.2, 19.71], [4.15, 4.79, 19.71], [2.07, 1.2, 19.71], [-0.0, 4.79, 19.71], [6.22, 1.2, 22.25], [4.15, 4.79, 22.25], [2.07, 1.2, 22.25], [-0.0, 4.79, 22.25], [2.07, 5.99, 23.09], [4.15, 2.4, 23.09], [-2.07, 5.99, 23.09], [-0.0, 2.4, 23.09], [2.08, 5.99, 25.62], [4.26, 2.28, 25.62], [-2.22, 5.96, 25.62], [0.06, 2.54, 25.62], [6.41, 1.17, 26.48], [4.04, 4.65, 26.49], [2.09, 1.2, 26.28], [-0.06, 4.95, 26.48], [6.73, 1.17, 28.99], [3.89, 4.39, 28.99], [2.09, 1.2, 28.88], [-0.2, 5.24, 28.99], [4.44, 1.94, 29.47], [-2.6, 5.99, 29.48], [0.29, 2.87, 29.47], [-2.04, 3.6, 48.55], [-0.66, 1.21, 47.69], [0.73, 3.61, 46.68], [-0.67, 1.2, 44.75], [0.72, 3.6, 43.78], [-2.05, 3.6, 42.81], [0.72, 3.6, 40.87], [-2.05, 3.6, 39.91], [-0.66, 1.21, 38.94], [-2.05, 3.6, 37.0], [-0.66, 1.21, 36.03], [0.7, 3.56, 35.11], [7.53, 1.07, 33.09], [0.67, 3.49, 32.24], [-2.05, 3.6, 31.36], [2.1, 6.0, 48.55], [3.49, 3.6, 47.69], [-3.42, 6.0, 46.68], [3.48, 3.6, 44.75], [-3.43, 6.0, 43.78], [2.1, 6.0, 42.81], [-3.43, 6.0, 40.87], [2.1, 6.0, 39.91], [3.48, 3.6, 38.94], [2.1, 6.0, 37.0], [3.48, 3.6, 36.03], [-3.39, 6.0, 35.11], [3.43, 3.76, 33.08], [-3.31, 6.01, 32.24], [2.09, 6.0, 30.4], [2.1, 1.21, 48.55], [-0.66, 6.0, 47.69], [4.88, 1.21, 46.68], [-0.67, 5.99, 44.75], [4.87, 1.21, 43.78], [2.1, 1.21, 42.81], [4.87, 1.21, 40.87], [2.1, 1.21, 39.91], [-0.66, 6.0, 38.94], [2.1, 1.21, 37.0], [-0.66, 6.0, 36.03], [4.83, 1.25, 35.11], [-0.5, 5.97, 33.09], [4.79, 1.3, 32.24], [2.1, 1.2, 31.64]], "relaxed_positions_A": [[-0.05, 2.4, 7.45], [6.33, 1.28, 8.74], [4.14, 4.8, 8.4], [1.92, 1.29, 8.75], [-0.01, 4.65, 8.74], [2.18, 5.93, 9.41], [4.12, 2.54, 9.41], [-2.21, 5.95, 9.42], [-0.03, 2.42, 10.15], [2.07, 5.99, 12.02], [4.15, 2.39, 12.02], [-2.07, 5.99, 12.03], [0.0, 2.39, 12.52], [6.22, 1.2, 12.94], [4.15, 4.79, 12.94], [2.07, 1.2, 12.94], [0.0, 4.79, 12.94], [6.22, 1.2, 15.49], [4.15, 4.79, 15.49], [2.07, 1.2, 15.49], [0.0, 4.79, 15.49], [2.07, 5.99, 16.33], [4.15, 2.4, 16.33], [-2.07, 5.99, 16.33], [0.0, 2.4, 16.33], [2.07, 5.99, 18.87], [4.15, 2.4, 18.87], [-2.07, 5.99, 18.87], [0.0, 2.4, 18.87], [6.22, 1.2, 19.71], [4.15, 4.79, 19.71], [2.07, 1.2, 19.71], [0.0, 4.79, 19.71], [6.22, 1.2, 22.25], [4.15, 4.79, 22.25], [2.07, 1.2, 22.25], [0.0, 4.79, 22.25], [2.07, 5.99, 23.09], [4.15, 2.4, 23.09], [-2.07, 5.99, 23.09], [0.0, 2.4, 23.09], [2.08, 5.99, 25.61], [4.26, 2.28, 25.61], [-2.22, 5.97, 25.61], [0.06, 2.54, 25.61], [6.41, 1.18, 26.49], [4.04, 4.65, 26.49], [2.08, 1.2, 26.29], [-0.07, 4.96, 26.49], [6.75, 1.17, 28.99], [3.88, 4.38, 28.99], [2.09, 1.2, 28.88], [-0.21, 5.24, 28.99], [4.45, 1.92, 29.49], [-2.61, 5.99, 29.49], [0.3, 2.88, 29.49], [-2.05, 3.6, 48.59], [-0.66, 1.21, 47.73], [0.72, 3.61, 46.72], [-0.67, 1.2, 44.79], [0.72, 3.6, 43.82], [-2.05, 3.6, 42.85], [0.72, 3.6, 40.91], [-2.05, 3.6, 39.95], [-0.67, 1.21, 38.98], [-2.05, 3.6, 37.04], [-0.67, 1.21, 36.07], [0.7, 3.55, 35.14], [7.53, 1.08, 33.11], [0.67, 3.49, 32.24], [-2.05, 3.6, 31.36], [2.1, 6.0, 48.59], [3.49, 3.6, 47.73], [-3.43, 6.0, 46.72], [3.48, 3.6, 44.79], [-3.43, 6.0, 43.82], [2.1, 6.0, 42.85], [-3.43, 6.0, 40.91], [2.1, 6.0, 39.95], [3.48, 3.6, 38.98], [2.1, 6.0, 37.04], [3.48, 3.6, 36.07], [-3.39, 6.0, 35.14], [3.42, 3.75, 33.11], [-3.32, 6.01, 32.24], [2.08, 6.0, 30.41], [2.1, 1.21, 48.59], [-0.66, 6.0, 47.73], [4.87, 1.21, 46.72], [-0.67, 5.99, 44.79], [4.86, 1.21, 43.82], [2.1, 1.21, 42.85], [4.86, 1.21, 40.91], [2.1, 1.21, 39.95], [-0.67, 6.0, 38.98], [2.1, 1.21, 37.04], [-0.67, 6.0, 36.07], [4.83, 1.24, 35.14], [-0.51, 5.97, 33.11], [4.79, 1.3, 32.24], [2.1, 1.2, 31.65]], "largest_force_eV_per_A": 0.018}, "notes_on_the_results": {"warnings": ["The slab of CdS carries a field, by which its levels are put 0.22 eV higher at the interface than in its middle. The values are less sure for that.", "CdS's bare levels, and so the dipole, are those of its partly filled plane, and may be far from a real surface's. So may the line-up, where the crystals hardly bond."]}, "run_times": ["structure search with the learned potential PET-MAD and D3 (101 atoms): 221 s on 16 vCPUs (Intel Xeon).", "r²SCAN+rVV10 potentials and edges of a bulk crystal in our DFT code, 2 runs (3 to 4 atoms): 4 to 5 s each on 16 vCPUs (AMD EPYC, Intel Xeon).", "HSE06 band edges of a bulk crystal in our DFT code, 2 runs (3 to 4 atoms): 5 to 23 s each on 16 vCPUs (AMD EPYC, Intel Xeon).", "r²SCAN+rVV10 relaxation of a slab in our DFT code, 5 runs (45 to 101 atoms): 23 to 183 s each on 16 vCPUs (Intel Xeon).", "r²SCAN+rVV10 single point of a slab in our DFT code, 5 runs (45 to 101 atoms): 50 to 291 s each on 16 vCPUs (Intel Xeon)."]}